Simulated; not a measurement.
{"series": "Responses to fields and strains: ZnS with 20 X on cation sites, in a cell of 48 formula units, stress-free", "what_changes": "the element X", "about": "These values are gathered from the members' own records, and the series may have further members that aren't given here. A pair of members is compared in the methods that have both. The methods disagree on it if two put it in opposite orders, each by more than any stated margin, and it's otherwise too close to tell if one is within that margin. Signs are counted likewise. A percentage is null where the mean size is within the margin. Agreement between methods doesn't show that they're right.", "quantities": [{"quantity": "the wurtzite phase's static permittivity along c", "methods_and_checks": ["DFT, for one domain at 0 K, from structures that the learned potential PET-MAD proposed. Each functional has its own relaxations. This quantity wasn't checked against measurements in BeO or ZnS."], "members": [{"member": "Mg", "r²SCAN+rVV10": 7.82, "r²SCAN": 7.9, "PBEsol": 8.37, "LDA": 8.2, "HSE06": 7.85}, {"member": "Ca", "r²SCAN+rVV10": 11.51, "r²SCAN": 11.5, "PBEsol": 12.07, "LDA": 12.08, "HSE06": 11.21}, {"member": "Cd", "r²SCAN+rVV10": 9.03, "r²SCAN": 9.17, "PBEsol": 9.7, "LDA": 9.49, "HSE06": 8.96}], "agreement": {"margin": 0.05, "all methods": {"on_each_member's_sign": {"agree": 3, "disagree": 0}, "on_each_pair's_order": {"agree": 3, "disagree": 0}}, "r²SCAN against r²SCAN+rVV10": {"on_each_member's_sign": {"agree": 3, "disagree": 0}, "on_each_pair's_order": {"agree": 3, "disagree": 0}, "mean_difference": 0.07, "mean_absolute_difference_as_percent_of_the_mean_size": 0.8, "mean_absolute_difference_in_changes_between_members_as_percent_of_their_mean_size": 4.1}, "PBEsol against r²SCAN+rVV10": {"on_each_member's_sign": {"agree": 3, "disagree": 0}, "on_each_pair's_order": {"agree": 3, "disagree": 0}, "mean_difference": 0.593, "mean_absolute_difference_as_percent_of_the_mean_size": 6.3, "mean_absolute_difference_in_changes_between_members_as_percent_of_their_mean_size": 3.3}, "LDA against r²SCAN+rVV10": {"on_each_member's_sign": {"agree": 3, "disagree": 0}, "on_each_pair's_order": {"agree": 3, "disagree": 0}, "mean_difference": 0.47, "mean_absolute_difference_as_percent_of_the_mean_size": 5.0, "mean_absolute_difference_in_changes_between_members_as_percent_of_their_mean_size": 5.1}, "HSE06 against r²SCAN+rVV10": {"on_each_member's_sign": {"agree": 3, "disagree": 0}, "on_each_pair's_order": {"agree": 3, "disagree": 0}, "mean_difference": -0.113, "mean_absolute_difference_as_percent_of_the_mean_size": 1.4, "mean_absolute_difference_in_changes_between_members_as_percent_of_their_mean_size": 8.9}}}, {"quantity": "the wurtzite phase's e33, in C/m²", "methods_and_checks": ["DFT, for one domain at 0 K, from structures that the learned potential PET-MAD proposed. Each functional has its own relaxations. This quantity wasn't checked against measurements in BeO or ZnS."], "members": [{"member": "Mg", "r²SCAN+rVV10": 0.41, "r²SCAN": 0.37, "PBEsol": 0.4, "LDA": 0.42, "HSE06": 0.36}, {"member": "Ca", "r²SCAN+rVV10": 1.22, "r²SCAN": 1.2, "PBEsol": 1.17, "LDA": 1.25, "HSE06": 1.24}, {"member": "Cd", "r²SCAN+rVV10": 0.35, "r²SCAN": 0.3, "PBEsol": 0.29, "LDA": 0.32, "HSE06": 0.27}], "agreement": {"margin": 0.015, "all methods": {"on_each_member's_sign": {"agree": 3, "disagree": 0}, "on_each_pair's_order": {"agree": 3, "disagree": 0}}, "r²SCAN against r²SCAN+rVV10": {"on_each_member's_sign": {"agree": 3, "disagree": 0}, "on_each_pair's_order": {"agree": 3, "disagree": 0}, "mean_difference": -0.0367, "mean_absolute_difference_as_percent_of_the_mean_size": 5.6, "mean_absolute_difference_in_changes_between_members_as_percent_of_their_mean_size": 3.4}, "PBEsol against r²SCAN+rVV10": {"on_each_member's_sign": {"agree": 3, "disagree": 0}, "on_each_pair's_order": {"agree": 3, "disagree": 0}, "mean_difference": -0.04, "mean_absolute_difference_as_percent_of_the_mean_size": 6.1, "mean_absolute_difference_in_changes_between_members_as_percent_of_their_mean_size": 5.7}, "LDA against r²SCAN+rVV10": {"on_each_member's_sign": {"agree": 3, "disagree": 0}, "on_each_pair's_order": {"agree": 3, "disagree": 0}, "mean_difference": 0.00333, "mean_absolute_difference_as_percent_of_the_mean_size": 3.5, "mean_absolute_difference_in_changes_between_members_as_percent_of_their_mean_size": 6.9}, "HSE06 against r²SCAN+rVV10": {"on_each_member's_sign": {"agree": 3, "disagree": 0}, "on_each_pair's_order": {"agree": 3, "disagree": 0}, "mean_difference": -0.0367, "mean_absolute_difference_as_percent_of_the_mean_size": 7.6, "mean_absolute_difference_in_changes_between_members_as_percent_of_their_mean_size": 11.5}}}, {"quantity": "the wurtzite phase's d33 with its plane clamped, in pm/V", "methods_and_checks": ["DFT, for one domain at 0 K, from structures that the learned potential PET-MAD proposed. Each functional has its own relaxations. This quantity wasn't checked against measurements in BeO or ZnS."], "members": [{"member": "Mg", "r²SCAN+rVV10": 3.31, "r²SCAN": 3.04, "PBEsol": 3.44, "LDA": 3.38, "HSE06": 3.09}, {"member": "Ca", "note": "Its own record lists a doubt. The wurtzite phase's softest strain has a modulus of 6 GPa in r²SCAN+rVV10, 10 GPa in r²SCAN, 7 GPa in PBEsol, 4 GPa in LDA and 11 GPa in HSE06, so the constants d that involve it are uncertain.", "r²SCAN+rVV10": 19.71, "r²SCAN": 19.75, "PBEsol": 19.7, "LDA": 22.42, "HSE06": 22.67}, {"member": "Cd", "r²SCAN+rVV10": 2.84, "r²SCAN": 2.49, "PBEsol": 2.39, "LDA": 2.37, "HSE06": 2.26}], "agreement": {"margin": 0.05, "all methods": {"on_each_member's_sign": {"agree": 3, "disagree": 0}, "on_each_pair's_order": {"agree": 3, "disagree": 0}}, "r²SCAN against r²SCAN+rVV10": {"on_each_member's_sign": {"agree": 3, "disagree": 0}, "on_each_pair's_order": {"agree": 3, "disagree": 0}, "mean_difference": -0.193, "mean_absolute_difference_as_percent_of_the_mean_size": 2.6, "mean_absolute_difference_in_changes_between_members_as_percent_of_their_mean_size": 2.3}, "PBEsol against r²SCAN+rVV10": {"on_each_member's_sign": {"agree": 3, "disagree": 0}, "on_each_pair's_order": {"agree": 3, "disagree": 0}, "mean_difference": -0.11, "mean_absolute_difference_as_percent_of_the_mean_size": 2.3, "mean_absolute_difference_in_changes_between_members_as_percent_of_their_mean_size": 3.4}, "LDA against r²SCAN+rVV10": {"on_each_member's_sign": {"agree": 3, "disagree": 0}, "on_each_pair's_order": {"agree": 3, "disagree": 0}, "mean_difference": 0.77, "mean_absolute_difference_as_percent_of_the_mean_size": 12.6, "mean_absolute_difference_in_changes_between_members_as_percent_of_their_mean_size": 18.9}, "HSE06 against r²SCAN+rVV10": {"on_each_member's_sign": {"agree": 3, "disagree": 0}, "on_each_pair's_order": {"agree": 3, "disagree": 0}, "mean_difference": 0.72, "mean_absolute_difference_as_percent_of_the_mean_size": 14.5, "mean_absolute_difference_in_changes_between_members_as_percent_of_their_mean_size": 21.0}}}, {"quantity": "the wurtzite phase's thickness coupling kt², in %", "methods_and_checks": ["DFT, for one domain at 0 K, from structures that the learned potential PET-MAD proposed. Each functional has its own relaxations. This quantity wasn't checked against measurements in BeO or ZnS."], "members": [{"member": "Mg", "r²SCAN+rVV10": 1.9, "r²SCAN": 1.6, "PBEsol": 1.8, "LDA": 1.9, "HSE06": 1.6}, {"member": "Ca", "r²SCAN+rVV10": 19.0, "r²SCAN": 18.8, "PBEsol": 17.8, "LDA": 20.8, "HSE06": 22.1}, {"member": "Cd", "r²SCAN+rVV10": 1.2, "r²SCAN": 0.9, "PBEsol": 0.8, "LDA": 0.9, "HSE06": 0.8}], "agreement": {"margin": 0.15, "all methods": {"on_each_member's_sign": {"agree": 3, "disagree": 0}, "on_each_pair's_order": {"agree": 3, "disagree": 0}}, "r²SCAN against r²SCAN+rVV10": {"on_each_member's_sign": {"agree": 3, "disagree": 0}, "on_each_pair's_order": {"agree": 3, "disagree": 0}, "mean_difference": -0.267, "mean_absolute_difference_as_percent_of_the_mean_size": 3.6, "mean_absolute_difference_in_changes_between_members_as_percent_of_their_mean_size": 0.6}, "PBEsol against r²SCAN+rVV10": {"on_each_member's_sign": {"agree": 3, "disagree": 0}, "on_each_pair's_order": {"agree": 3, "disagree": 0}, "mean_difference": -0.567, "mean_absolute_difference_as_percent_of_the_mean_size": 7.7, "mean_absolute_difference_in_changes_between_members_as_percent_of_their_mean_size": 6.2}, "LDA against r²SCAN+rVV10": {"on_each_member's_sign": {"agree": 3, "disagree": 0}, "on_each_pair's_order": {"agree": 3, "disagree": 0}, "mean_difference": 0.5, "mean_absolute_difference_as_percent_of_the_mean_size": 9.5, "mean_absolute_difference_in_changes_between_members_as_percent_of_their_mean_size": 11.8}, "HSE06 against r²SCAN+rVV10": {"on_each_member's_sign": {"agree": 3, "disagree": 0}, "on_each_pair's_order": {"agree": 3, "disagree": 0}, "mean_difference": 0.8, "mean_absolute_difference_as_percent_of_the_mean_size": 17.2, "mean_absolute_difference_in_changes_between_members_as_percent_of_their_mean_size": 19.7}}}, {"quantity": "the wurtzite phase's C33, in GPa", "methods_and_checks": ["DFT, for one domain at 0 K, from structures that the learned potential PET-MAD proposed. Each functional has its own relaxations. This quantity wasn't checked against measurements in BeO or ZnS."], "members": [{"member": "Mg", "r²SCAN+rVV10": 122.0, "r²SCAN": 121.0, "PBEsol": 115.0, "LDA": 124.0, "HSE06": 116.0}, {"member": "Ca", "r²SCAN+rVV10": 62.0, "r²SCAN": 61.0, "PBEsol": 60.0, "LDA": 56.0, "HSE06": 55.0}, {"member": "Cd", "r²SCAN+rVV10": 124.0, "r²SCAN": 122.0, "PBEsol": 122.0, "LDA": 134.0, "HSE06": 118.0}], "agreement": {"margin": 1.5, "all methods": {"on_each_member's_sign": {"agree": 3, "disagree": 0}, "on_each_pair's_order": {"agree": 2, "disagree": 0, "too_close_to_tell": 1}}, "r²SCAN against r²SCAN+rVV10": {"on_each_member's_sign": {"agree": 3, "disagree": 0}, "on_each_pair's_order": {"agree": 2, "disagree": 0, "too_close_to_tell": 1}, "mean_difference": -1.33, "mean_absolute_difference_as_percent_of_the_mean_size": 1.3, "mean_absolute_difference_in_changes_between_members_as_percent_of_their_mean_size": 1.6}, "PBEsol against r²SCAN+rVV10": {"on_each_member's_sign": {"agree": 3, "disagree": 0}, "on_each_pair's_order": {"agree": 3, "disagree": 0}, "mean_difference": -3.67, "mean_absolute_difference_as_percent_of_the_mean_size": 3.6, "mean_absolute_difference_in_changes_between_members_as_percent_of_their_mean_size": 8.1}, "LDA against r²SCAN+rVV10": {"on_each_member's_sign": {"agree": 3, "disagree": 0}, "on_each_pair's_order": {"agree": 3, "disagree": 0}, "mean_difference": 2.0, "mean_absolute_difference_as_percent_of_the_mean_size": 5.8, "mean_absolute_difference_in_changes_between_members_as_percent_of_their_mean_size": 25.8}, "HSE06 against r²SCAN+rVV10": {"on_each_member's_sign": {"agree": 3, "disagree": 0}, "on_each_pair's_order": {"agree": 3, "disagree": 0}, "mean_difference": -6.33, "mean_absolute_difference_as_percent_of_the_mean_size": 6.2, "mean_absolute_difference_in_changes_between_members_as_percent_of_their_mean_size": 1.6}}}]}